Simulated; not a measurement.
{"material": "I4/mmm Ba₂ZrO₄(001) on Fm-3m GeTe(100)", "family": "junctions of semiconductors and insulators", "design": {"substrate": "GeTe Fm-3m", "film": "Ba2ZrO4", "fit": 1}, "method": "One abrupt interface between two stoichiometric slabs in vacuum, at 0 K, with the film strained to the substrate. Indices are on the axes of each space group's standard setting. Each crystal was relaxed beforehand in r²SCAN+rVV10 in VASP. The learned potential PET-MAD ranked its faces and endings, and with D3 chose the arrangement, and but for magnetic metals and some other magnets set the film's thinning and inner displacements and each slab's far face, which DFT holds as they are. r²SCAN+rVV10 in our DFT code (PAW, 480 eV, dipole correction) relaxed up to 6 Å on each side of the interface, and the same atoms of each slab alone, for up to three pairs of endings. The values are those of the pair with the highest work of separation less the cost of its two cuts, which is the potential's less what the bare slabs gain in DFT. Band edges are those of the unstrained bulk crystals in HSE06, plus any spin–orbit shift from r²SCAN in VASP, lined up by the atoms' potentials in each slab's middle, and followed to the interface along any field there.", "check_against_measurements": {"summary": "The valence offsets were compared with published measurements on 103 pairs, whatever face was measured, and the conduction offsets on 40, many of them derived from measured gaps. They were 0.91 and 0.93 eV off (root mean square). Half of the valence offsets were within 0.38 eV, but 19 missed by over 1 eV, and the worst by 3.9 eV. Sorted afterwards, those with a face that is said to be made neutral by a partly filled plane, or with a warning of a field, did no better than predicting no change, and those with a gap of over 6 eV were about 1.2 eV off. The work and the dipole are unchecked. About a fifth of the library was added after this comparison: most of its magnets, ordered alloys and semimetals, every crystal of over 24 atoms, and those with Pr, Nd or a noble gas.", "properties": {"valence offset": {"bar": "missed, with a mean error in a change of 0.92 eV, against a bar of 0.35 and 1.76 for predicting no change", "least_change_taken_as_resolved": "0.95 eV"}, "conduction offset": {"bar": "missed, with a mean error in a change of 0.70 eV, against a bar of 0.35 and 1.42 for predicting no change", "least_change_taken_as_resolved": "0.95 eV"}}}, "known_limit": "Our DFT code often warns that a k-mesh, which is shifted off Γ, lacks the crystal's symmetry. For 107 bulk crystals with that warning, the HSE06 gaps were within 0.1 eV of VASP's. Its effect on the slabs is untested.", "warnings": ["Spin–orbit coupling may close or invert GeTe's gap, which these edges don't allow for, so they may be out by a few tenths of an eV.", "Nothing tests how far the two crystals would react in time, or whether this interface could be grown. Other faces, endings or oxygen contents can give very different values."], "caution": "Some of these results are doubtful; see the notes after them.", "substrate": {"formula": "GeTe", "space_group": "Fm-3m", "lattice_lengths_A": [5.945, 5.945, 5.945], "face": "(100)", "cells_in_the_ending": 1, "outer_planes_before_relaxing": "GeTe, GeTe at 3.0 Å", "on_the_relaxed_bare_face": "each element's outermost atom lies at a depth of 0.0 Å for Te and 0.2 Å for Ge", "hse06_gap_eV": 0.28, "r2scan_rvv10_gap_without_spin_orbit_coupling_eV": 0.12, "spin_orbit_coupling_included": true, "bare_ionisation_energy_eV": 4.28, "bare_electron_affinity_eV": 4.0}, "film": {"formula": "Ba2ZrO4", "space_group": "I4/mmm", "lattice_lengths_A": [4.182, 4.182, 13.431], "face": "(001)", "cells_in_the_ending": 1, "outer_planes_before_relaxing": "BaO, ZrO₂ at 2.1 Å", "on_the_relaxed_bare_face": "each element's outermost atom lies at a depth of 0.0 Å for O, 0.1 Å for Ba and 2.1 Å for Zr", "note": "The lattice lengths are the unstrained crystal's, and the bare levels the strained film's.", "hse06_gap_eV": 4.61, "r2scan_rvv10_gap_without_spin_orbit_coupling_eV": 3.61, "spin_orbit_coupling_included": true, "bare_ionisation_energy_eV": 4.79, "bare_electron_affinity_eV": 0.18}, "fit": "1 cell of Ba₂ZrO₄(001) on 1 of GeTe(100), with [100] along [011], in 17.7 Å² and 37 atoms; the film is strained by +0.5% and +0.5% in the plane and −0.1% along its normal", "values": {"valence_offset_eV": -4.46, "conduction_offset_eV": -0.13, "work_of_separation_J_per_m2": 0.77, "shortest_distance_across_A": 2.01, "interface_dipole_eV": -3.94, "alignment": "between types I and II, as the two conduction edges are nearly level"}, "standard_errors": {"valence_offset_eV": 0.2, "conduction_offset_eV": 0.2, "interface_dipole_eV": 0.2}, "definitions": {"valence_offset_eV": "The film's valence edge less the substrate's.", "conduction_offset_eV": "The film's conduction edge less the substrate's.", "work_of_separation_J_per_m2": "The energy to part the interface into two relaxed slabs, with the film still strained.", "shortest_distance_across_A": "The shortest distance between an atom of the substrate and one of the film.", "interface_dipole_eV": "How far joining raises the film's levels against the substrate's, from where a common vacuum level puts them.", "standard_errors": "Rough allowances for tied endings, a field in a slab, charge in r²SCAN's bands or a semimetal's gap on the k-mesh. They aren't statistical, and leave out the method's own error."}, "search": ["the learned potential PET-MAD, with D3's dispersion, relaxed 32 placings, and has a work of separation of 0.82 J/m² for this one", "GeTe ends, before relaxing and in one cell of its face, in GeTe, GeTe at 3.0 Å", "Ba₂ZrO₄ ends, before relaxing and in one cell of its face, in BaO, ZrO₂ at 2.1 Å"], "other_endings": [], "bonding": "shortest distance across 2.01 Å (O–Ge, the film's atom first); contacts within 1.17 times their covalent radii and 0.7 Å of both atoms' shortest: O–Ge 5.7 per nm² at 2.01 Å, Ba–Te 5.7 per nm² at 3.36 Å", "structure": {"cell_A": [[4.204, 0.0, 0.0], [0.0, 4.204, 0.0], [0.0, 0.0, 56.0]], "symbols": "Ge Te Ge Te Ge Te Ge Te Ge Te Ge Te Ge Te Ge Te O Ba Zr O O Ba O O Ba Zr O O Ba O O Ba Zr O O Ba O", "substrate_atoms": 16, "positions_from_the_learned_potential_A": [[2.1, 2.27, 7.49], [0.0, 4.08, 7.32], [4.2, 0.09, 10.15], [2.1, 2.0, 10.27], [2.1, 2.1, 13.3], [0.0, 0.0, 13.3], [0.0, 0.0, 16.27], [2.1, 2.1, 16.27], [2.1, 2.1, 19.24], [0.0, 0.0, 19.24], [0.0, 0.0, 22.21], [2.1, 2.1, 22.21], [2.13, 2.32, 25.1], [4.2, 4.17, 25.16], [3.17, 0.01, 29.2], [1.82, 2.11, 28.11], [2.58, 0.02, 48.68], [0.5, 2.12, 48.55], [2.59, 0.02, 46.62], [2.59, 2.12, 46.62], [0.49, 0.01, 46.62], [0.49, 2.12, 44.62], [2.59, 0.02, 44.48], [0.49, 2.12, 42.03], [2.59, 0.01, 41.89], [0.49, 2.12, 39.91], [0.49, 0.02, 39.91], [2.59, 2.11, 39.91], [2.59, 0.01, 37.93], [0.49, 2.12, 37.79], [2.57, 0.02, 35.29], [0.49, 2.12, 35.21], [2.59, 0.02, 33.23], [2.58, 2.12, 33.19], [0.48, 0.02, 33.19], [0.56, 2.12, 31.21], [2.51, 0.02, 31.07]], "relaxed_positions_A": [[2.1, 2.27, 7.49], [0.0, 4.08, 7.32], [4.2, 0.09, 10.15], [2.1, 2.0, 10.27], [2.1, 2.1, 13.3], [0.0, 0.0, 13.3], [0.0, 0.0, 16.27], [2.1, 2.1, 16.27], [2.1, 2.1, 19.24], [0.0, 0.0, 19.24], [0.0, 0.0, 22.21], [2.1, 2.1, 22.21], [2.19, 1.99, 25.01], [4.22, 4.21, 25.16], [3.12, 0.0, 29.31], [1.79, 2.1, 28.17], [2.51, 0.01, 48.76], [0.43, 2.11, 48.63], [2.52, 0.01, 46.7], [2.52, 2.11, 46.7], [0.42, 0.0, 46.7], [0.42, 2.11, 44.7], [2.52, 0.01, 44.56], [0.42, 2.11, 42.1], [2.52, 0.0, 41.97], [0.42, 2.11, 39.99], [0.42, 0.01, 39.99], [2.52, 2.1, 39.99], [2.52, 0.0, 38.01], [0.42, 2.11, 37.87], [2.49, 0.0, 35.4], [0.42, 2.11, 35.25], [2.52, 0.0, 33.31], [2.5, 2.1, 33.3], [0.4, 0.0, 33.31], [0.5, 2.1, 31.27], [2.41, 0.0, 31.19]], "largest_force_eV_per_A": 0.064}, "notes_on_the_results": {"warnings": ["The slab of Ba₂ZrO₄ carries a field, by which its levels are put 0.22 eV lower at the interface than in its middle. The values are less sure for that.", "In r²SCAN's narrower gaps the two crystals' bands overlap, so charge that passes between them may make the offsets too small.", "The joined cell has rearranged, moving an atom of Ge in GeTe by 1.6 Å, and another search could end elsewhere."]}, "run_times": ["structure search with the learned potential PET-MAD and D3 (37 atoms): 56 s on 16 vCPUs (AMD EPYC).", "r²SCAN+rVV10 potentials and edges of a bulk crystal in our DFT code, 2 runs (2 to 7 atoms): 3 to 8 s each on 16 vCPUs (AMD EPYC).", "HSE06 band edges of a bulk crystal in our DFT code, 2 runs (2 to 7 atoms): 5 to 9 s each on 16 vCPUs (AMD EPYC).", "r²SCAN+rVV10 relaxation of a slab in our DFT code (37 atoms): 750 s on 16 vCPUs (Intel Xeon).", "r²SCAN+rVV10 single point of a slab in our DFT code (37 atoms): 246 s on 16 vCPUs (Intel Xeon).", "r²SCAN+rVV10 relaxation of a slab in our DFT code, 2 runs (16 to 21 atoms): 40 to 48 s each on 16 vCPUs (Intel Xeon).", "r²SCAN+rVV10 single point of a slab in our DFT code, 2 runs (16 to 21 atoms): 15 to 25 s each on 16 vCPUs (Intel Xeon)."]}